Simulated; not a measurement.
{"formula": "Zr3Nb2Ir3", "space_group": "P6_3/mcm", "property": "Bader charges", "method": {"name": "r²SCAN, with Bader's analysis of the density", "program": "our DFT code", "known_error": "In our tests on over 100 crystals, our DFT code's and VASP's mean charges of an element differed by 0.01 e in the median, and by about 0.3 e at most, in perchlorates, where our DFT code's match a calculation with all the electrons."}, "notes": ["A Bader charge is not an oxidation state: in a salt it's usually smaller, and in an alloy it also counts how the atoms share the space.", "Our own script averages the atoms' charges, and gives any maximum of the density on a bond between two like atoms of a non-metal or metalloid to those atoms.", "Electrons between the atoms, as in an electride, count as an atom's unless the density has a maximum there.", "The values leave out spin–orbit coupling."], "structure": {"cell": {"a": 8.037, "c": 5.272}, "sites": [["Zr", "6g", 0.2465, 0, 0.25], ["Nb", "4d", "1/3", "2/3", 0], ["Ir", "6g", 0.5952, 0, 0.25]], "relaxed_in": "r²SCAN", "starting_structure": "a guess, made by putting other elements into another crystal's structure, and relaxing or resizing it with learned potentials"}, "values": {"mean_charges_e": {"Zr": 1.42, "Nb": 1.09, "Ir": -2.15}, "mean_basin_volumes_Å3": {"Zr": 15.7, "Nb": 13.5, "Ir": 24.5}}, "ground_state": {"method": "r²SCAN", "program": "our DFT code", "energy_above_hull_meV_per_atom": 0, "magnetic_order": "none"}, "run_times": {"this_property": ["Our DFT code, r²SCAN single point with Bader charges (16 atoms, 360 k-points): 95 s on 4 vCPUs (Intel Xeon)."]}}